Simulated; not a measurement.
{"formula": "CsMnP2S7", "space_group": "C2", "property": "Bader charges", "method": {"name": "r²SCAN+rVV10, with Bader's analysis of the density", "program": "our DFT code", "known_error": "In our tests on over 100 crystals, our DFT code's and VASP's mean charges of an element differed by 0.01 e in the median, and by about 0.3 e at most, in perchlorates, where our DFT code's match a calculation with all the electrons."}, "notes": ["Sites are numbered by element in the order of the structure's list, and are given only where an element's atoms differ by 0.05 e or more.", "A Bader charge is not an oxidation state: in a salt it's usually smaller, and in an alloy it also counts how the atoms share the space.", "Our own script averages the atoms' charges, and gives any maximum of the density on a bond between two like atoms of a non-metal or metalloid to those atoms.", "Electrons between the atoms, as in an electride, count as an atom's unless the density has a maximum there.", "The remaining notes are on the crystal's structure and ground state.", "r²SCAN+rVV10 can give a metal moments that are too large, or that the real one lacks, and can choose the wrong order."], "caution": "The crystal's structure or ground state is in some doubt; see the notes after the results.", "structure": {"cell": {"a": 8.637, "b": 9.65, "c": 6.642, "beta": 97.4}, "sites": [["Cs", "2a", 0, 0, 0], ["Mn", "2b", 0, 0.406, 0.5], ["P", "4c", 0.1978, 0.7578, 0.5751], ["S", "2b", 0, 0.8919, 0.5], ["S", "4c", 0.1366, 0.592, 0.7271], ["S", "4c", 0.1569, 0.3812, 0.2355], ["S", "4c", 0.1926, 0.2352, 0.6723]], "relaxed_in": "r²SCAN+rVV10", "starting_structure": "a guess, made by putting other elements into another crystal's structure, and relaxing or resizing it with learned potentials"}, "values": {"mean_charges_e": {"Cs": 0.85, "Mn": 1.35, "P": 1.69, "S": -0.8}, "charges_of_unlike_sites_e": {"S1": -0.62, "S2": -0.89, "S3": -0.76, "S4": -0.82}, "mean_basin_volumes_Å3": {"Cs": 37.1, "Mn": 10.3, "P": 9.9, "S": 29.5}}, "ground_state": {"method": "r²SCAN+rVV10", "program": "our DFT code", "energy_above_hull_meV_per_atom": 0, "magnetic_order": "ferromagnetic", "kind_of_order_is_decided_in_this_method": false}, "notes_on_the_results": {"notes": ["The remaining notes are on the crystal's structure and ground state.", "The magnetic order is undecided, since the lowest states are too close to rank with confidence.", "The ground state's bands, in r²SCAN+rVV10, touch or overlap only slightly, and that functional can close a real gap."]}, "run_times": {"this_property": ["Our DFT code, r²SCAN+rVV10 single point with Bader charges (11 atoms, 384 k-points, spin-polarised): 95 s on 16 vCPUs (Intel Xeon)."]}}